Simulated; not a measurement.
{"formula": "SrBi(BF4)F6", "space_group": "P2_1/c", "property": "orbital make-up of the electronic states", "method": {"name": "r²SCAN, with Löwdin's projections of the states", "program": "our DFT code", "known_error": "In our tests on 61 crystals, our DFT code and VASP agreed within 0.05 eV on a centre and 1 point on a share nine times in ten, but another choice of orbitals often changes a share by 10 to 60% of itself, and typically moves a centre by 0.1 eV, or by 0.3 for an early metal's d and 0.7 for a metal's p."}, "notes": ["Our DFT code projects the states on free atoms' orbitals, made orthogonal by Löwdin's method, and our own script averages over energy, so counts and shares are approximate.", "A shell's centre is the mean energy of the middle 80% of its filled states, over all its element's atoms, and its marks are the means around their 10% and 90% points. Its count includes its share of the bonds, so a formally empty shell has one too.", "What a shell has below the lowest energy that is counted, as in the 2s bands of N, O and F, is left out, so its count can be short.", "Energies are from the valence-band top, and states are counted down to −12 eV, or −17 for Bi 6s. A shell may have gaps between its marks, so its centre is a mean and needn't be a level. Weight in a distant band can pull a mark far out, and the centre too.", "The shares of the highest filled and the lowest empty state are means over any states that are degenerate with them. Those within 0.3 eV can differ, since a flatter band nearby can outweigh that state.", "The rest of the states lies in shells that aren't named, such as most elements' outer s, or in no orbital, as between the atoms. Most metals' empty p shells aren't projected on, so their neighbours' counts and shares take in part of that weight.", "The empty d shell of Sr is projected on for the shares, and not for the counts.", "The d shell of Sr is wide enough to take in part of the neighbours' states, so its weight in the filled states can be too high.", "These states are calculated without spin–orbit coupling, which would split Bi 6p.", "The remaining notes are on the crystal's structure and ground state.", "The gap of a halide in r²SCAN is typically 25 to 35% too narrow, by our tests."], "values": {"filled_shells": {"Bi 6s": {"electrons_per_atom": 0.9, "centre_eV": -7.82, "lower_mark_eV": -7.9, "upper_mark_eV": -7.8}, "Bi 6p": {"electrons_per_atom": 0.8, "centre_eV": -3.38, "lower_mark_eV": -3.6, "upper_mark_eV": -2.1}, "B 2p": {"electrons_per_atom": 0.8, "centre_eV": -4.13, "lower_mark_eV": -4.3, "upper_mark_eV": -3.1}, "F 2p": {"electrons_per_atom": 5.6, "centre_eV": -1.57, "lower_mark_eV": -4.2, "upper_mark_eV": -0.3}}, "shares_within_0.3_eV_of_the_valence_band_top_percent": {"F 2p": 99}, "shares_within_0.3_eV_of_the_conduction_band_bottom_percent": {"F 2p": 52, "Bi 6s": 39, "Sr 4d": 2, "the rest": 6}, "shares_of_the_highest_filled_state_percent": {"F 2p": 100}, "shares_of_the_lowest_empty_state_percent": {"F 2p": 48, "Bi 6s": 38, "Sr 4d": 1, "the rest": 13}}, "structure": {"cell": {"a": 8.761, "b": 10.22, "c": 8.697, "beta": 89.36}, "sites": [["Sr", "4e", 0.1883, 0.0293, 0.2542], ["Bi", "4e", 0.3209, 0.056, 0.7407], ["B", "4e", 0.0615, 0.747, 0.4991], ["F", "4e", -0.0045, 0.1664, 0.1171], ["F", "4e", 0.062, 0.1922, 0.4258], ["F", "4e", 0.0933, 0.0523, 0.7128], ["F", "4e", 0.1427, 0.6695, 0.6021], ["F", "4e", 0.1582, 0.6571, 0.938], ["F", "4e", 0.2868, 0.0672, 0.9698], ["F", "4e", 0.3206, 0.2476, 0.2333], ["F", "4e", 0.3347, 0.636, 0.2492], ["F", "4e", 0.3448, 0.0605, 0.5102], ["F", "4e", 0.4516, 0.5657, 0.7299]], "relaxed_in": "r²SCAN", "starting_structure": "a guess, made by putting other elements into another crystal's structure, and relaxing or resizing it with learned potentials"}, "ground_state": {"method": "r²SCAN", "program": "our DFT code", "energy_above_hull_meV_per_atom": 0, "magnetic_order": "none"}, "run_times": {"this_property": ["Our DFT code, r²SCAN single point with density of states, 2 runs (52 atoms, 3×3×3 k-mesh, 294-point k-mesh for the density of states): 2.4 to 3.0 min each on 16 vCPUs (AMD EPYC).", "Of these, the runs added for the analysis of the shells (methods run: r²SCAN) used 48 vCPU-minutes.", "Of these, the runs added for the analysis of the band edges (methods run: r²SCAN) used 38 vCPU-minutes.", "A calculation may also rest on runs that weren't added for it."]}}